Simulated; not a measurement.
{"formula": "La2LuSi2", "space_group": "P4/mbm", "property": "orbital make-up of the electronic states", "method": {"name": "r²SCAN, with Löwdin's projections of the states", "program": "our DFT code", "known_error": "In our tests on 61 crystals, our DFT code and VASP agreed within 0.05 eV on a centre and 1 point on a share nine times in ten, but another choice of orbitals often changes a share by 10 to 60% of itself, and typically moves a centre by 0.1 eV, or by 0.3 for an early metal's d and 0.7 for a metal's p."}, "notes": ["Our DFT code projects the states on free atoms' orbitals, made orthogonal by Löwdin's method, and our own script averages over energy, so counts and shares are approximate.", "A shell's centre is the mean energy of the middle 80% of its filled states, over all its element's atoms, and its marks are the means around their 10% and 90% points. Its count includes its share of the bonds, so a formally empty shell has one too.", "Energies are from the Fermi level, and states are counted down to −12 eV, or −17 for La 5d, Lu 5d and Si 3p. A shell may have gaps between its marks, so its centre is a mean and needn't be a level. Weight in a distant band can pull a mark far out, and the centre too.", "Densities of states are of both spins, and are converged to about 5%, except beside narrow peaks and in dips. Those at the Fermi level are averaged over about 0.1 eV, so beside a steep edge they take in its tail.", "The rest of the states lies in shells that aren't named, such as most elements' outer s, or in no orbital, as between the atoms. Most metals' empty p shells aren't projected on, so their neighbours' counts and shares take in part of that weight.", "The d shells of La and Lu are wide enough to take in part of the neighbours' states, so their weight in the filled states and at the Fermi level can be too high.", "The f shell of La is empty in the free atom, so its count is mixed in from other states, and its weight in the filled states and at the Fermi level depends much on the projection.", "r²SCAN puts Lu's filled 4f levels too high, so their centre is too shallow.", "These states are calculated without spin–orbit coupling, which would split Lu 4f."], "values": {"filled_shells": {"La 5d": {"electrons_per_atom": 2.3, "centre_eV": -1.9, "lower_mark_eV": -6.0, "upper_mark_eV": -0.3}, "La 4f": {"electrons_per_atom": 0.1, "centre_eV": -1.48, "lower_mark_eV": -4.2, "upper_mark_eV": -0.2}, "Lu 5d": {"electrons_per_atom": 1.7, "centre_eV": -1.91, "lower_mark_eV": -6.3, "upper_mark_eV": -0.3}, "Lu 4f": {"electrons_per_atom": 14.0, "centre_eV": -5.55, "lower_mark_eV": -5.6, "upper_mark_eV": -5.5}, "Si 3p": {"electrons_per_atom": 3.0, "centre_eV": -2.24, "lower_mark_eV": -4.6, "upper_mark_eV": -1.0}}, "states_at_the_fermi_level_per_eV_per_atom": 0.72, "mean_states_per_eV_per_atom_in_ranges_from_the_fermi_level": {"−1.5 to 0 eV": 0.67, "−0.3 to 0 eV": 0.56, "0 to 0.3 eV": 0.66, "0 to 1.5 eV": 0.86}, "shares_at_the_fermi_level_percent": {"La 5d": 48, "Lu 5d": 29, "Si 3p": 12, "La 4f": 5, "the rest": 7}, "states_at_the_fermi_level_per_eV_per_atom_of_its_element": {"La 5d": 0.87, "La 4f": 0.083, "Lu 5d": 1.06, "Lu 4f": 0.001, "Si 3p": 0.21}}, "structure": {"cell": {"a": 7.589, "c": 4.573}, "sites": [["La", "4g", 0.1772, 0.6772, 0], ["Lu", "2b", 0, 0, 0.5], ["Si", "4h", 0.3851, 0.8851, 0.5]], "relaxed_in": "r²SCAN", "starting_structure": "a guess, made by putting other elements into a known structure and scaling its cell"}, "ground_state": {"method": "r²SCAN", "program": "our DFT code", "energy_above_hull_meV_per_atom": 0, "magnetic_order": "none"}, "notes_on_the_results": {"notes": ["Within 1.5 eV of the Fermi level the density of states, per eV and atom and averaged over about 0.1 eV, is highest (1.21) at +0.45 eV. It stays above half of that from −0.13 to +0.97 eV. Within 1.5 eV of the Fermi level it is lowest (0.26) at −0.45 eV."]}, "run_times": {"this_property": ["Our DFT code, r²SCAN single point with density of states (10 atoms, 200 k-points, 1,134-point k-mesh for the density of states): 40 s on 16 vCPUs (Intel Xeon)."]}}